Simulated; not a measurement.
{"title": "He dissolved in Ni₃Si, between its sites and at its vacancies", "series": ["He in silicides, at vacancies", "He in silicides, between the sites", "Light impurities in Ni₃Si, at Ni vacancies", "Light impurities in Ni₃Si, at Si vacancies", "Light impurities in Ni₃Si, between the sites"], "method": "Plane-wave PAW DFT in VASP 6.6.1, in a neutral periodic cell of the ideal crystal, of fixed size, with no spin–orbit coupling. The supercells have no spin, though PBEsol tested the guest's main structures for a moment. The learned potentials PET-MAD-S 1.6 and PET-OMAD-S 1.0 proposed structures and shaped the optimiser's steps, and give none of the values. r²SCAN relaxed them with quicker settings: a coarse 2×2×2 k-mesh, a smearing of 0.2 eV, a cutoff of 400 eV, and softer PAW datasets, some with fewer semicore shells. Those also gave the guest's force constants, by central differences with the host held still. Its final energies are single points at 500 eV, with the recommended or harder datasets, on a 6×6×6 mesh in the coarse mesh's density (Harris's energy), extrapolated from a smearing of 0.1 eV to none. For those each structure was given any symmetry that it had within 0.1 Å, and stretched to those datasets' lattice, which was relaxed at 800 eV. r²SCAN+rVV10, PBEsol and RPBE gave single points at those structures on the coarse mesh, stretched to each one's own lattice (for r²SCAN+rVV10 only to first order, by the pressure), and take r²SCAN's correction for the mesh and its force constants. Each relaxed its own gases and elements.", "search": "Each potential relaxed the guest from starts all over the crystal and within 2.8 Å of each vacancy, and shook the lowest forms. Forms with a neighbour of another element in the vacancy, and the guest at that neighbour's site, were also sought. r²SCAN screened the unlike low ones by single points, and relaxed the likeliest. A lower form can be missed, and the guest meets no other defect or guest. Twenty random cases were searched again, harder and from another seed but with the same potentials. They gave no lower interstitial, and one trap that was 0.04 eV lower. ", "definitions": "A solution energy is that of putting one guest atom in the crystal, in the lowest form found, and is positive where that costs energy. It's static unless it has the zero-point energies, of the guest and the gas alone. At a vacancy the guest may take the empty site or lie beside it, and the removed atom joins its own pure element (face-centred cubic Ni; diamond-cubic Si), so those energies are lower in a crystal that is poor in that element, and the sites are not for one equilibrium. A binding energy is that gained when an interstitial guest meets a vacancy that is already there. A solubility is the guests per host atom in equilibrium with 1 bar of each named gas, for an ideal gas and guests that don't meet. Above about −2 it only says how far the guest's activity must fall for the solution to be dilute, and any compound that the guest forms with the host would cap it. Values at a temperature count the guest's own harmonic vibrations and its equivalent places, but not the host's vibrations, expansion, melting or changes of phase, which can be worth a decade or two. A relaxation volume is the defect's swelling of the crystal at a fixed shape: the rise in the cell's pressure times its volume, over the bulk modulus for an even scaling of the perfect crystal. A free crystal's can differ much where the crystal is anisotropic or its atoms shift under pressure, and a small one even in sign. The strain energy is roughly what the even swelling would release, and hasn't been taken off.", "known_errors": "We found no sound measurement for this sort of guest and host, so these values are unchecked. In tests, a still finer mesh moved solution and binding energies by up to 0.07 eV (6%) in eight cases, harder datasets at 600 eV by up to 0.04 eV (1%) in six, and a self-consistent density moved five solution energies by up to 0.03 eV (1%). Seventeen metals' vacancies were within 3% of a second program's. The fine mesh's own correction can be 0.6 eV (20 to 60%), so the other methods, which borrow it, aren't wholly independent. The cell's size wasn't tested. Relaxation volumes come from the coarse mesh, and were up to 12% off for five interstitials, and probably about 20% for copper's vacancy, though one doubtful test gave 50%.", "host": {"name": "Ni₃Si", "structure": "Cu₃Au type", "space_group": "Pm-3m (221)", "r²SCAN lattice constants, Å": [3.466, 3.466, 3.466], "r²SCAN bulk modulus, under a uniform stretch with no relaxation, GPa": 239, "supercell": "108 sites, about 10 Å or more from their images", "formation energy, eV per atom": {"r²SCAN": -0.44, "r²SCAN+rVV10": -0.46, "PBEsol": -0.53, "RPBE": -0.43}, "r²SCAN mean Bader charges, e": {"Ni": -0.16, "Si": 0.47}}, "forms": {"as an interstitial": {"solution energy, eV": {"from He gas": {"static": {"r²SCAN": 5.13, "r²SCAN+rVV10": 5.17, "PBEsol": 4.98, "RPBE": 5.04}, "with zero-point energies": {"r²SCAN": 5.24, "r²SCAN+rVV10": 5.28, "PBEsol": 5.09, "RPBE": 5.14}}}, "agreement": "r²SCAN, r²SCAN+rVV10, PBEsol and RPBE put the static solution energy from He gas from 4.98 to 5.17 eV, a spread of 4% of r²SCAN's value.", "log₁₀ of the solubility in this form": {"under He": {"100 °C": {"r²SCAN": -76.0, "r²SCAN+rVV10": -76.6, "PBEsol": -74.0, "RPBE": -74.7}, "400 °C": {"r²SCAN": -44.8, "r²SCAN+rVV10": -45.2, "PBEsol": -43.7, "RPBE": -44.1}, "800 °C": {"r²SCAN": -30.4, "r²SCAN+rVV10": -30.6, "PBEsol": -29.7, "RPBE": -29.9}}}, "r²SCAN's lowest form": {"form": "The guest lies 1.44 Å from the nearest site, which is one of Ni.", "guest's nearest atoms' distances, Å": {"Ni": [1.68, 1.68, 1.68], "Si": [2.14]}, "guest's Bader charge, e": -0.11, "guest's Bader volume, Å³": 3.3, "quanta of the guest's vibrations, meV": [63, 74, 74], "relaxation volume, Å³": 9.3, "strain energy of the fixed cell, eV": 0.06, "atoms around the guest (x y z from it, Å)": "Ni 0.90 -1.10 -0.90; Ni -1.10 0.90 -0.90; Ni 0.90 0.90 1.10; Si -1.23 -1.23 1.23; Ni 0.75 0.75 -2.49; Ni 2.49 0.75 -0.75; Ni 0.75 2.49 -0.75; Si -1.02 -1.02 -2.47; Si 2.47 -1.02 1.02; Si -1.02 2.47 1.02; Ni -2.71 -1.01 -0.70; Ni -1.01 -2.71 -0.70; Ni -2.71 0.70 1.01; Ni 0.70 -2.71 1.01; Ni 0.70 -1.01 2.71; Ni -1.01 0.70 2.71"}}, "at the Ni vacancy": {"lone vacancy's formation energy, eV": {"r²SCAN+rVV10": 1.67, "PBEsol": 1.72, "RPBE": 1.45}, "solution energy, with the making of the vacancy, eV": {"from He gas": {"static": {"r²SCAN": 3.75, "r²SCAN+rVV10": 3.81, "PBEsol": 3.74, "RPBE": 3.59}, "with zero-point energies": {"r²SCAN": 3.85, "r²SCAN+rVV10": 3.91, "PBEsol": 3.84, "RPBE": 3.69}}}, "binding energy, eV": {"static": {"r²SCAN": 2.97, "r²SCAN+rVV10": 3.03, "PBEsol": 2.96, "RPBE": 2.9}, "with zero-point energies": {"r²SCAN": 2.97, "r²SCAN+rVV10": 3.04, "PBEsol": 2.96, "RPBE": 2.91}}, "log₁₀ of the vacancies per host atom that would trap half of the guests": {"100 °C": {"r²SCAN": -39.8, "r²SCAN+rVV10": -40.7, "PBEsol": -39.7, "RPBE": -38.9}, "400 °C": {"r²SCAN": -22.0, "r²SCAN+rVV10": -22.5, "PBEsol": -21.9, "RPBE": -21.5}, "800 °C": {"r²SCAN": -13.7, "r²SCAN+rVV10": -14.0, "PBEsol": -13.6, "RPBE": -13.4}}, "in r²SCAN": {"form": "The guest is on a site of Ni, 0.0 Å from its centre.", "guest's nearest atoms' distances, Å": {"Ni": [2.45, 2.45, 2.45, 2.45, 2.45, 2.45, 2.45, 2.45], "Si": [2.51, 2.51, 2.51, 2.51]}, "guest's Bader charge, e": -0.11, "guest's Bader volume, Å³": 4.6, "quanta of the guest's vibrations, meV": [67, 69, 69], "relaxation volume, Å³": 0.9, "strain energy of the fixed cell, eV": 0.0, "atoms around the guest (x y z from it, Å)": "Ni 0.00 -1.74 1.73; Ni -1.74 0.00 1.73; Ni 1.74 0.00 1.73; Ni 0.00 1.74 1.73; Ni 0.00 -1.74 -1.73; Ni -1.74 0.00 -1.73; Ni 1.74 0.00 -1.73; Ni 0.00 1.74 -1.73; Si -1.77 -1.77 0.00; Si 1.77 -1.77 0.00; Si -1.77 1.77 0.00; Si 1.77 1.77 0.00; Ni 3.43 0.00 0.00; Ni -3.43 0.00 0.00; Ni 0.00 3.43 0.00; Ni 0.00 -3.43 0.00; Ni 0.00 0.00 3.45; Ni 0.00 0.00 -3.45"}}, "at the Si vacancy": {"lone vacancy's formation energy, eV": {"r²SCAN+rVV10": 3.87, "PBEsol": 4.1, "RPBE": 3.37}, "solution energy, with the making of the vacancy, eV": {"from He gas": {"static": {"r²SCAN": 5.32, "r²SCAN+rVV10": 5.47, "PBEsol": 5.65, "RPBE": 5.02}, "with zero-point energies": {"r²SCAN": 5.39, "r²SCAN+rVV10": 5.55, "PBEsol": 5.73, "RPBE": 5.09}}}, "binding energy, eV": {"static": {"r²SCAN": 3.52, "r²SCAN+rVV10": 3.57, "PBEsol": 3.43, "RPBE": 3.39}, "with zero-point energies": {"r²SCAN": 3.55, "r²SCAN+rVV10": 3.6, "PBEsol": 3.46, "RPBE": 3.42}}, "log₁₀ of the vacancies per host atom that would trap half of the guests": {"100 °C": {"r²SCAN": -47.9, "r²SCAN+rVV10": -48.5, "PBEsol": -46.6, "RPBE": -46.1}, "400 °C": {"r²SCAN": -26.6, "r²SCAN+rVV10": -26.9, "PBEsol": -25.8, "RPBE": -25.6}, "800 °C": {"r²SCAN": -16.7, "r²SCAN+rVV10": -17.0, "PBEsol": -16.3, "RPBE": -16.1}}, "in r²SCAN": {"form": "The guest is on a site of Si, 0.0 Å from its centre.", "guest's nearest atoms' distances, Å": {"Ni": [2.51, 2.51, 2.51, 2.51, 2.51, 2.51, 2.51, 2.51, 2.51, 2.51, 2.51, 2.51]}, "guest's Bader charge, e": -0.09, "guest's Bader volume, Å³": 5.0, "quanta of the guest's vibrations, meV": [49, 49, 49], "relaxation volume, Å³": 1.2, "strain energy of the fixed cell, eV": 0.0, "atoms around the guest (x y z from it, Å)": "Ni 1.77 1.77 0.00; Ni -1.77 1.77 0.00; Ni 1.77 -1.77 0.00; Ni -1.77 -1.77 0.00; Ni 1.77 0.00 1.77; Ni -1.77 0.00 1.77; Ni 0.00 1.77 1.77; Ni 0.00 -1.77 1.77; Ni 1.77 0.00 -1.77; Ni -1.77 0.00 -1.77; Ni 0.00 1.77 -1.77; Ni 0.00 -1.77 -1.77; Si 3.42 0.00 0.00; Si -3.42 0.00 0.00; Si 0.00 3.42 0.00; Si 0.00 -3.42 0.00; Si 0.00 0.00 3.42; Si 0.00 0.00 -3.42"}}}, "run_times": ["a perfect crystal, relaxed in r²SCAN in VASP, 4 runs (1 to 4 atoms): 64 to 166 s each on 32 vCPUs (AMD EPYC, Intel Xeon).", "a perfect crystal, relaxed in PBEsol in VASP, 3 runs (1 to 4 atoms): 35 to 103 s each on 32 vCPUs (AMD EPYC, Intel Xeon).", "a perfect crystal, relaxed in RPBE in VASP, 3 runs (1 to 4 atoms): 33 to 78 s each on 32 vCPUs (AMD EPYC, Intel Xeon).", "a perfect crystal, relaxed in r²SCAN+rVV10 in VASP, 3 runs (1 to 4 atoms): 77 to 178 s each on 32 vCPUs (AMD EPYC, Intel Xeon).", "a reference gas, relaxed in r²SCAN in VASP, with its vibrations (1 atoms): 48 s on 16 vCPUs (AMD EPYC).", "a reference gas, relaxed in PBEsol in VASP, with its vibrations (1 atoms): 33 s on 16 vCPUs (AMD EPYC).", "a reference gas, relaxed in RPBE in VASP, with its vibrations (1 atoms): 43 s on 16 vCPUs (AMD EPYC).", "a reference gas, relaxed in r²SCAN+rVV10 in VASP, with its vibrations (1 atoms): 65 s on 16 vCPUs (AMD EPYC).", "single points in r²SCAN and r²SCAN+rVV10 in VASP, with Bader charges by critic2, and r²SCAN's levels on the fine mesh, 10 runs (107 to 109 atoms): 1,537 to 4,496 s each on 32 vCPUs (AMD EPYC, Intel Xeon).", "a PBEsol single point in VASP, on the coarse mesh, 10 runs (107 to 109 atoms): 536 to 874 s each on 16 vCPUs (AMD EPYC).", "a RPBE single point in VASP, on the coarse mesh, 10 runs (107 to 109 atoms): 456 to 934 s each on 16 vCPUs (AMD EPYC, Intel Xeon).", "a search for forms and paths with the learned potential PET-MAD-S 1.6, which only proposes structures (109 atoms): 1,029 s on 8 vCPUs (AMD EPYC).", "a search for forms and paths with the learned potential PET-OMAD-S 1.0, which only proposes structures (109 atoms): 842 s on 8 vCPUs (AMD EPYC).", "the choice of the next runs, with any further paths from the learned potential PET-MAD-S 1.6, 5 runs: 2 to 6 s each on 4 vCPUs (AMD EPYC, Intel Xeon).", "a r²SCAN single point in VASP, to screen a proposed structure, 19 runs (107 to 109 atoms): 550 to 2,043 s each on 16 vCPUs (AMD EPYC, Intel Xeon).", "a r²SCAN relaxation in VASP, with the guest's force constants, 4 runs (108 to 109 atoms): 1,332 to 4,091 s each on 32 vCPUs (AMD EPYC, Intel Xeon).", "a r²SCAN search for a saddle in VASP, with the guest's force constants and a descent to its ends, 5 runs (109 atoms): 1,161 to 5,278 s each on 32 vCPUs (AMD EPYC, Intel Xeon).", "PBEsol single points in VASP, with and without spin, 4 runs (108 to 109 atoms): 1,444 to 1,936 s each on 16 vCPUs (AMD EPYC, Intel Xeon).", "a search for single sites' forms with the learned potential PET-MAD-S 1.6, which only proposes structures, 2 runs (107 atoms): 235 to 257 s each on 4 vCPUs (Intel Xeon).", "a search for single sites' forms with the learned potential PET-OMat-S 1.0, which only proposes structures, 2 runs (107 atoms): 133 to 168 s each on 4 vCPUs (AMD EPYC, Intel Xeon).", "a r²SCAN relaxation in VASP, 2 runs (107 atoms): 927 to 1,092 s each on 32 vCPUs (AMD EPYC).", "a search for the guest's forms at a vacancy with the learned potential PET-MAD-S 1.6, which only proposes structures, 4 runs (108 atoms): 196 to 258 s each on 8 vCPUs (AMD EPYC).", "a search for the guest's forms at a vacancy with the learned potential PET-OMAD-S 1.0, which only proposes structures, 2 runs (108 atoms): 107 to 142 s each on 8 vCPUs (AMD EPYC)."]}